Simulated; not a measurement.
{"property": "the binding of an adsorbed atom to a step, and its effect on the step's energy", "crystal": "hcp Ru", "terrace": "(0001)", "step": "the A step (close-packed, with a square microfacet)", "guest": "Cl", "series": ["Adsorbed atoms at the A step (close-packed, with a square microfacet) on Ru(0001), by the guest", "Cl adsorbed at steps, by the surface and its step"], "method": "Plane-wave PAW DFT in VASP 6.6.1, in r²SCAN+rVV10, PBEsol and RPBE, with the datasets Cl and Ru (made for PBE), a cutoff of 400 eV and 0.3 eV of first-order Methfessel–Paxton smearing, from which the energies are extrapolated to none. In rVV10, b is 11.95. PBEsol relaxed the atoms, keeping their symmetry, until no force passed 0.019 eV/Å, with rough real-space projectors and 5 k-points in the whole zone. Each method's energy is a single point on that structure, stretched to the method's own bulk lattice, on 9 k-points in PBEsol and as dense a mesh in the others. The runs have no spin. There is no spin–orbit, zero-point or thermal term. No reconstruction was tried, though some real faces and edges have one. The slab is a (01-19) vicinal face of 138 atoms, about 5 layers thick with its lowest 69 atoms held, whose terraces are 10.5 Å wide on average, between A and B steps in turn. It has one guest in each 8.1 Å along the steps. All sites share that cell and k-mesh, and the single points have a dipole correction.", "definitions": "The guest was relaxed from 4 hollow, bridge and top sites in the terrace's middle, and from 7 at the step: the hollows beside its edge or its foot, which is the lower terrace's first bare row, and the edge's bridges and tops. Of those starts, 1 was stopped after at most 15 steps, while still moving and over 0.5 eV above the lowest at the same place. Starts that ended alike are listed once, and one that slid to a repeat of a terrace's site nearer to a step is left out, though it can lie lower. Up to three sites at each place, within 0.15 eV of its lowest, then had each method's single point. No vibrations were calculated, so some sites may be saddles. Sites under the surface, at kinks or in place of a host's atom weren't tried, and may lie lower. The binding is the lowest energy in the terrace's middle less the lowest at the step, so a positive one means that the guest gathers at steps. The ratio of occupancies is the Boltzmann factor of that alone, for dilute guests in equilibrium. The change in the step's energy is for moving one guest from the terraces to each 8.1 Å of step. Distances are PBEsol's, with the edge and the terrace's plane taken at the unrelaxed sites, and neighbours' coordinates are along the step, across it towards the lower terrace, and up from the terrace. A change in the work function is from the clean slab's, is converged only to about 0.04 eV, and is left out where a run's density hadn't settled enough for that.", "known_errors": "This method missed our check against 30 observations of whether a guest gathers at steps, which asked it to beat always guessing steps. The sign of r²SCAN+rVV10's binding was right in 27 of the 29 that it was run on, and PBEsol's and RPBE's in 28 of 30, exactly as many as by that guess. Every wrong sign was that of a binding within about 0.06 eV of zero, and r²SCAN+rVV10's for Fe in Pt compared unlike magnetic states. The test is weak: only two of the observed guests stay on terraces, several were seen as rows and not as single atoms, and it doesn't test the binding's size. Those counts are for our usual k-mesh. On a denser one, r²SCAN+rVV10's binding of S on Cu(100) goes from just under zero to 0.02 eV, which makes that sign wrong too. The cell's size is the largest numerical error that we found. In PBEsol tests of guests on Cu, Mo and Ru, terraces about 1.5 times as wide moved the binding by 0.01 to 0.12 eV, which is 5 to 40% of those over 0.1 eV. From five to seven layers, that of Cu in Mo ranged from 0.30 to 0.35 eV. From five to eight, that of In in Cu fell from 0.13 to 0.09 eV, though on a denser k-mesh only from 0.11 to 0.10. Denser meshes moved four guests' bindings by at most 0.02 eV (17%), but that of S on a thinner slab of Cu(100) from 0.03 to 0.06 eV. For 40 guests on Cu and Ag that we chose for their sensitivity to the mesh, one 1.4 times as dense each way as our usual one moved the bindings by a median of 0.03 eV and by at most 0.05 eV, and those over 0.1 eV by 4 to 30%. On Al, a mesh 1.7 times as dense each way as our usual one moved them by up to 0.05 eV, which took that of Ag from 0.25 to 0.20 eV (20%). Relaxing in each method moved those of In and O on Cu, which have no spin, by under 0.01 eV (5%). In r²SCAN+rVV10 it lowered that of Mo in Cu, whose moment differs between methods, by 0.03 eV (19%). Randomly moved starts found no lower site in four cases.", "binding_to_the_step_eV": {"r²SCAN+rVV10": 0.28, "PBEsol": 0.25, "RPBE": 0.37}, "agreement": "The methods agree on its sign, and their range is 42% of their mean.", "lowest_at_the_step": {"r²SCAN+rVV10": "site 3", "PBEsol": "site 3", "RPBE": "site 3"}, "check_of_the_k_mesh": "On the relaxations' mesh, which is about 1.5 times as coarse each way, PBEsol's binding changes by +19 meV (8%), and its energies relative to the terrace by up to 19 meV. The values' own mesh usually errs by much less.", "log10_of_the_ratio_of_the_best_step_site's_occupancy_to_the_best_terrace_site's": {"25 °C": {"r²SCAN+rVV10": 4.8, "PBEsol": 4.2, "RPBE": 6.3}, "200 °C": {"r²SCAN+rVV10": 3.0, "PBEsol": 2.6, "RPBE": 3.9}, "400 °C": {"r²SCAN+rVV10": 2.1, "PBEsol": 1.8, "RPBE": 2.8}}, "change_in_the_step's_energy_at_this_coverage_meV_per_ang": {"r²SCAN+rVV10": -35, "PBEsol": -31, "RPBE": -45}, "clean_A_and_B_steps_mean_energy_from_thicker_slabs_meV_per_ang": {"r²SCAN+rVV10": 229, "PBEsol": 230, "RPBE": 187}, "sites": [{"site": 1, "place": "on the terrace, in an fcc hollow", "nearest_atoms": "3 Ru of the terrace at 2.43 to 2.45 Å", "above_the_terrace's_plane_ang": 1.83, "energy_relative_to_the_lowest_on_the_terrace_eV": {"r²SCAN+rVV10": 0.0, "PBEsol": 0.0, "RPBE": 0.0}, "neighbours_from_the_guest_ang": ["Ru -1.35 0.75 -1.88", "Ru 1.35 0.75 -1.88", "Ru 0.00 -1.57 -1.88"]}, {"site": 2, "place": "on the terrace, in an hcp hollow", "nearest_atoms": "3 Ru of the terrace at 2.42 to 2.45 Å", "above_the_terrace's_plane_ang": 1.82, "energy_relative_to_the_lowest_on_the_terrace_eV": {"r²SCAN+rVV10": 0.08, "PBEsol": 0.09, "RPBE": 0.09}}, {"site": 3, "place": "at the step", "nearest_atoms": "2 Ru of the edge at 2.35 Å", "beyond_the_edge_ang": 0.81, "above_the_edge_ang": 1.64, "energy_relative_to_the_lowest_on_the_terrace_eV": {"r²SCAN+rVV10": -0.28, "PBEsol": -0.25, "RPBE": -0.37}, "neighbours_from_the_guest_ang": ["Ru -1.33 -0.94 -1.70", "Ru 1.33 -0.94 -1.70"]}, {"site": 4, "place": "at the step, in an hcp hollow", "nearest_atoms": "2 Ru of the edge at 2.41 Å and 1 Ru of the terrace at 2.52 Å", "beyond_the_edge_ang": -0.6, "above_the_edge_ang": 1.79, "energy_above_this_place's_lowest_in_the_relaxations_eV": {"PBEsol": 0.18}}, {"site": 5, "place": "at the step, in an fcc hollow", "nearest_atoms": "1 Ru of the edge at 2.42 Å and 2 Ru of the terrace at 2.47 Å", "beyond_the_edge_ang": -1.45, "above_the_edge_ang": 1.81, "energy_above_this_place's_lowest_in_the_relaxations_eV": {"PBEsol": 0.29}}, {"site": 6, "place": "at the step, in an fcc hollow", "nearest_atoms": "1 Ru of the foot at 2.44 Å and 2 Ru of the terrace at 2.45 Å", "beyond_the_edge_ang": 3.19, "above_the_edge_ang": -0.26, "energy_above_this_place's_lowest_in_the_relaxations_eV": {"PBEsol": 0.47}}, {"site": 7, "place": "at the step", "nearest_atoms": "1 Ru of the edge at 2.23 Å", "beyond_the_edge_ang": 1.07, "above_the_edge_ang": 1.82, "energy_above_this_place's_lowest_in_the_relaxations_eV": {"PBEsol": 0.51}}], "clean_slab_in_PBEsol": {"work_function_eV": 4.86, "atom_of_the_terrace": {"neighbours_within_3.1_ang": 9, "filled_d_states'_centre_relative_to_the_Fermi_level_eV": -2.71}, "atom_of_the_foot": {"neighbours_within_3.1_ang": 10, "filled_d_states'_centre_relative_to_the_Fermi_level_eV": -2.84}, "atom_of_the_edge": {"neighbours_within_3.1_ang": 7, "filled_d_states'_centre_relative_to_the_Fermi_level_eV": -2.55}}, "bulk_lattices_ang": {"r²SCAN+rVV10": {"a": 2.701, "c": 4.253}, "PBEsol": {"a": 2.687, "c": 4.235}, "RPBE": {"a": 2.728, "c": 4.299}}, "run_times": ["r²SCAN+rVV10 fit of a bulk lattice, in VASP (2 atoms): 517 s on 16 vCPUs (AMD EPYC).", "PBEsol fit of a bulk lattice, in VASP (2 atoms): 189 s on 16 vCPUs (AMD EPYC).", "RPBE fit of a bulk lattice, in VASP (2 atoms): 158 s on 16 vCPUs (AMD EPYC).", "PBEsol relaxation of a slab, in VASP, 15 runs (46 to 139 atoms): 730 to 4,961 s each on 32 vCPUs (AMD EPYC, Intel Xeon).", "PBEsol relaxation of a slab, in VASP, which ended unfinished, 12 runs (139 atoms): 3,731 to 7,481 s each on 32 vCPUs (AMD EPYC, Intel Xeon).", "PBEsol single point of a slab, in VASP, 6 runs (138 to 139 atoms): 1,952 to 4,052 s each on 32 vCPUs (AMD EPYC, Intel Xeon).", "r²SCAN+rVV10 single point of a slab, in VASP, 4 runs (139 atoms): 3,294 to 5,242 s each on 32 vCPUs (AMD EPYC).", "RPBE single point of a slab, in VASP, 4 runs (139 atoms): 2,156 to 2,829 s each on 32 vCPUs (AMD EPYC, Intel Xeon)."]}